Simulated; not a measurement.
{"formula": "LiSbAt4", "space_group": "C2/m", "property": "band gap", "method": {"name": "HSE06, without phonons or spin–orbit coupling, but for the values that name the coupling", "program": "dft", "known_error": "We have no test against measurement on compounds of Po or At, and in our tests on 56 of Tl, Pb or Bi, HSE06 without spin–orbit coupling missed the measured gap by 0.5 eV on average, and was usually too wide."}, "notes": ["HSE06's band edges were sought on its k-mesh, at points where the ground state's bands lie at or near their edges, and where its own levels pointed to a narrower gap. So a place that symmetry doesn't fix is usually taken from those bands, and is only rough.", "The change that spin–orbit coupling makes to the gap is from HSE06 made self-consistent with it.", "The gap with the coupling is the one to compare with measurement.", "In our tests on 16 gaps under 4 eV, HSE06 with the coupling was 0.2 eV narrower than measured on average, and it can be 1 eV narrower in an ionic crystal.", "Coordinates of k are in the reciprocal axes of the conventional cell.", "The remaining notes are on the crystal's structure and ground state.", "Nearly all the compounds of At from which the hull is built are copies of like elements' compounds, so a missing competing phase is likelier than usual.", "Spin–orbit coupling, left out unless a result names it, is strong in At. In our r²SCAN tests it raised four astatides' formation energies by 0.2 eV per At atom, lowered KAtF₄'s by as much, and narrowed the astatides' gaps by up to 0.9 eV.", "The ground state's two gaps alone don't show whether spin–orbit coupling has inverted the bands."], "caution": "Some of these results are doubtful; see the notes after them.", "structure": {"cell": {"a": 15.933, "b": 4.352, "c": 7.572, "beta": 117.76}, "sites": [["Li", "2a", 0, 0, 0], ["Sb", "2d", 0, 0.5, 0.5], ["At", "4i", 0.1337, 0, 0.464], ["At", "4i", 0.3763, 0, 0.0416]], "relaxed_in": "r²SCAN+rVV10", "starting_structure": "a guess, made by putting other elements into another crystal's structure, with its cell estimated from like compounds, by learned potentials and a fit to DFT's volumes"}, "values": {"band_gap_eV": 1.37, "gap_type": "indirect", "valence_top_at": "near k = (1, 0.08, −0.5)", "conduction_bottom_at": "zone-boundary point k = (1, 0, 0)", "least_direct_gap_eV": 1.54, "least_direct_gap_at": "zone-boundary point k = (1, 0, −0.5)", "band_gap_with_spin_orbit_eV": 0.64, "gap_type_with_spin_orbit": "indirect, but nearly direct", "least_direct_gap_with_spin_orbit_eV": 0.67}, "ground_state": {"method": "r²SCAN+rVV10", "program": "dft", "energy_above_hull_meV_per_atom": 7, "band_gap_eV": 1.08, "band_gap_with_spin_orbit_eV": 0.37, "magnetic_order": "none"}, "notes_on_the_results": {"notes": ["In so narrow a gap the coupling may have inverted the bands, which this calculation doesn't check."]}, "run_times": {"this_property": ["HSE06 single point with band energies, 3 runs (6 atoms): from 19 s (36 k-points, bands at 9 k-points) to 49 s (72 k-points, bands at 9 k-points) on 16 vCPUs, summing to 1.7 min.", "HSE06+SOC single point with band energies (6 atoms, 45 k-points, bands at 3 k-points): 4.2 min on 32 vCPUs (Intel Xeon).", "Together these used 2.7 vCPU-hours."]}}